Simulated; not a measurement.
{"series": "Wet etching by water, helped by NH₃, with 3 further water molecules: In(OH)₂(H₂O) bound to an element of group V", "what_changes": "the group that leaves", "about": "These values are gathered from the members' own records, and the series may have further members that aren't given here. A pair of members is compared in the methods that have both. The methods disagree on it if two put it in opposite orders, each by more than any stated margin, and it's otherwise too close to tell if one is within that margin. Signs are counted likewise. A percentage is null where the mean size is within the margin. Agreement between methods doesn't show that they're right.", "quantities": [{"quantity": "the free-energy barrier at 25 °C, in kJ/mol, as the largest rise from the separate reactants, their complex or an intermediate", "methods_and_checks": ["Each cluster is a free molecule, whose name gives the bond that breaks after a dash, or as atoms 1 and 2 of its SMILES, and one step's rate isn't a film's etch rate. The functionals' values are def2-TZVPD single points by PySCF 2.15.1, in SMD water unless another continuum is named, on B3LYP-D4's structures, which a learned potential proposed, and with B3LYP-D4's vibrations. Any CCSD(T) is Psi4 1.11's DLPNO, with MP2's correction to the basis limit and ωB97M-V's solvation. The separate reactants are the cluster alone, and the etchant with its waters, each at 1 mol/L but for water, which is pure. Every method's barrier is along the path whose top is the lowest found by ωB97M-V, though it may start from a minimum beside that path, and every method's highest free energy is on that same path, which needn't be the lowest by the other methods. These calculations missed their check against measurements. ωB97M-V's barriers are 13 kJ/mol (17%) off on average for molecules in water, and order 49 of 53 clearly different pairs rightly, but its differences are about as far off as the measured ones are large. Against films' etch rates it's 27 kJ/mol (30%) off for Si, Ge and their compounds, and 44 (54%) too low for metals' oxides. It orders only 24 of 35 clear pairs of films rightly, and wrongly makes nitride faster than silica in dilute HF, and Ge slower than Si in H₂O₂.", "A metal starts with at most four neighbours here, fewer than it has in many solids, and so may react far more easily than its film. Its levels include its uptake of water, which is taken to be fast, so they aren't like for like with a nonmetal's. It can take up only the case's own few waters, which it shares with any second metal, so it may still have too few.", "Water's own path also runs in such a bath, so a barrier above water's doesn't mean that this etchant slows the step."], "members": [{"member": "In(OH)₂(H₂O)–PH₂", "note": "Hydrolysis.", "ωB97M-V": 101.7, "PBE0-D3(BJ)": 96.0, "r²SCAN-D4": 90.4, "LC-ωPBE-D3(BJ)": 85.5, "ωB97M-V in C-PCM": 110.6}, {"member": "In(OH)₂(H₂O)–AsH₂", "note": "Binding first.", "ωB97M-V": 110.9, "PBE0-D3(BJ)": 106.5, "r²SCAN-D4": 95.0, "LC-ωPBE-D3(BJ)": 94.0, "ωB97M-V in C-PCM": 124.1}], "agreement": {"margin": 4.0, "all methods": {"on_each_member's_sign": {"agree": 2, "disagree": 0}, "on_each_pair's_order": {"agree": 1, "disagree": 0}}, "PBE0-D3(BJ) against ωB97M-V": {"on_each_member's_sign": {"agree": 2, "disagree": 0}, "on_each_pair's_order": {"agree": 1, "disagree": 0}, "mean_difference": -5.05, "mean_absolute_difference_as_percent_of_the_mean_size": 4.8, "mean_absolute_difference_in_changes_between_members_as_percent_of_their_mean_size": 14.1}, "r²SCAN-D4 against ωB97M-V": {"on_each_member's_sign": {"agree": 2, "disagree": 0}, "on_each_pair's_order": {"agree": 1, "disagree": 0}, "mean_difference": -13.6, "mean_absolute_difference_as_percent_of_the_mean_size": 12.8, "mean_absolute_difference_in_changes_between_members_as_percent_of_their_mean_size": 50.0}, "LC-ωPBE-D3(BJ) against ωB97M-V": {"on_each_member's_sign": {"agree": 2, "disagree": 0}, "on_each_pair's_order": {"agree": 1, "disagree": 0}, "mean_difference": -16.6, "mean_absolute_difference_as_percent_of_the_mean_size": 15.6, "mean_absolute_difference_in_changes_between_members_as_percent_of_their_mean_size": 7.6}, "ωB97M-V in C-PCM against ωB97M-V": {"on_each_member's_sign": {"agree": 2, "disagree": 0}, "on_each_pair's_order": {"agree": 1, "disagree": 0}, "mean_difference": 11.0, "mean_absolute_difference_as_percent_of_the_mean_size": 10.4, "mean_absolute_difference_in_changes_between_members_as_percent_of_their_mean_size": 46.7}}}, {"quantity": "the path's highest free energy above the separate reactants at 25 °C, in kJ/mol", "methods_and_checks": ["Each cluster is a free molecule, whose name gives the bond that breaks after a dash, or as atoms 1 and 2 of its SMILES, and one step's rate isn't a film's etch rate. The functionals' values are def2-TZVPD single points by PySCF 2.15.1, in SMD water unless another continuum is named, on B3LYP-D4's structures, which a learned potential proposed, and with B3LYP-D4's vibrations. Any CCSD(T) is Psi4 1.11's DLPNO, with MP2's correction to the basis limit and ωB97M-V's solvation. The separate reactants are the cluster alone, and the etchant with its waters, each at 1 mol/L but for water, which is pure. Every method's barrier is along the path whose top is the lowest found by ωB97M-V, though it may start from a minimum beside that path, and every method's highest free energy is on that same path, which needn't be the lowest by the other methods. These calculations missed their check against measurements. ωB97M-V's barriers are 13 kJ/mol (17%) off on average for molecules in water, and order 49 of 53 clearly different pairs rightly, but its differences are about as far off as the measured ones are large. Against films' etch rates it's 27 kJ/mol (30%) off for Si, Ge and their compounds, and 44 (54%) too low for metals' oxides. It orders only 24 of 35 clear pairs of films rightly, and wrongly makes nitride faster than silica in dilute HF, and Ge slower than Si in H₂O₂.", "A metal starts with at most four neighbours here, fewer than it has in many solids, and so may react far more easily than its film. Its levels include its uptake of water, which is taken to be fast, so they aren't like for like with a nonmetal's. It can take up only the case's own few waters, which it shares with any second metal, so it may still have too few.", "Water's own path also runs in such a bath, so a barrier above water's doesn't mean that this etchant slows the step."], "members": [{"member": "In(OH)₂(H₂O)–PH₂", "ωB97M-V": 78.6, "PBE0-D3(BJ)": 63.6, "r²SCAN-D4": 59.2, "LC-ωPBE-D3(BJ)": 60.3, "ωB97M-V in C-PCM": 75.9}, {"member": "In(OH)₂(H₂O)–AsH₂", "ωB97M-V": 89.8, "PBE0-D3(BJ)": 75.9, "r²SCAN-D4": 65.0, "LC-ωPBE-D3(BJ)": 70.0, "ωB97M-V in C-PCM": 90.8}], "agreement": {"margin": 4.0, "all methods": {"on_each_member's_sign": {"agree": 2, "disagree": 0}, "on_each_pair's_order": {"agree": 1, "disagree": 0}}, "PBE0-D3(BJ) against ωB97M-V": {"on_each_member's_sign": {"agree": 2, "disagree": 0}, "on_each_pair's_order": {"agree": 1, "disagree": 0}, "mean_difference": -14.4, "mean_absolute_difference_as_percent_of_the_mean_size": 17.2, "mean_absolute_difference_in_changes_between_members_as_percent_of_their_mean_size": 9.8}, "r²SCAN-D4 against ωB97M-V": {"on_each_member's_sign": {"agree": 2, "disagree": 0}, "on_each_pair's_order": {"agree": 1, "disagree": 0}, "mean_difference": -22.1, "mean_absolute_difference_as_percent_of_the_mean_size": 26.2, "mean_absolute_difference_in_changes_between_members_as_percent_of_their_mean_size": 48.2}, "LC-ωPBE-D3(BJ) against ωB97M-V": {"on_each_member's_sign": {"agree": 2, "disagree": 0}, "on_each_pair's_order": {"agree": 1, "disagree": 0}, "mean_difference": -19.0, "mean_absolute_difference_as_percent_of_the_mean_size": 22.6, "mean_absolute_difference_in_changes_between_members_as_percent_of_their_mean_size": 13.4}, "ωB97M-V in C-PCM against ωB97M-V": {"on_each_member's_sign": {"agree": 2, "disagree": 0}, "on_each_pair's_order": {"agree": 1, "disagree": 0}, "mean_difference": -0.85, "mean_absolute_difference_as_percent_of_the_mean_size": 2.2, "mean_absolute_difference_in_changes_between_members_as_percent_of_their_mean_size": 33.0}}}]}